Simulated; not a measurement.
{"series": "The ideal strength of hcp crystals in shear on (1 0 -1 0) along [-1 2 -1 0]", "what_changes": "the crystal", "about": "These values are gathered from the members' own records, and the series may have further members that aren't given here. A pair of members is compared in the methods that have both. The methods disagree on it if two put it in opposite orders, each by more than any stated margin, and it's otherwise too close to tell if one is within that margin. Signs are counted likewise. A percentage is null where the mean size is within the margin. Agreement between methods doesn't show that they're right.", "quantities": [{"quantity": "the peak stress, in GPa", "methods_and_checks": ["The ideal strength is the first peak of the true stress against the engineering strain, along a path that keeps the cell's periodicity and the symmetry that the load leaves. It is an upper bound for a crystal with no defects, and real ones usually fail far below it. Each functional followed its own path in VASP 6.6.1 (a patched build). On the cases calculated so far, the main method missed its check against published measurements, most of them taken from abstracts or at second hand: a crystal's lowest limit in shear differed from the stress at an indenter's first pop-in by 38% (1.9 GPa) at the median of 22 crystals, and was the higher in 12, and the order was right in 83% of the pairs whose measurements differ by over 30%."], "members": [{"member": "hcp Be", "r2SCAN": 14.4, "PBEsol": 14.2, "RPBE": 13.9}, {"member": "hcp Ti", "note": "In r²SCAN this structure is unstable, or nearly so, even with no load: its lowest phonon is 0.85i THz at q = (0.667, -0.333, 0.5), and its stiffness's least eigenvalue 52 GPa. So the values are those of a crystal that may distort only as far as its cell and symmetry allow. Ti's strength depends on the smearing. In a test of one shear in PBEsol, raising that from 0.2 to 0.35 eV lowered the peak by 8%. Real hcp Ti is stable, but its calculated phonon at H is slightly imaginary. ", "r2SCAN": 4.09, "PBEsol": 2.86, "RPBE": 3.17}, {"member": "hcp Co", "note": "The functionals peak at very different strains, so they may not fail in the same way. r²SCAN wrongly puts hcp Co 33 meV an atom above fcc, and in it the basal planes gain about 4 meV an atom by pairing up, even with no load. Where the load's symmetry allows, its path falls into that form, so an early peak of its own is probably the functional's fault.", "PBEsol": 9.46, "r2SCAN": 2.24, "RPBE": 6.39}, {"member": "hcp Zr", "r2SCAN": 3.04, "PBEsol": 1.92, "RPBE": 2.38}, {"member": "hcp Ru", "note": "In r²SCAN the path becomes unstable at about 11.5% strain and 20.0 GPa, which is 84% of its highest stress, by a soft phonon at q = (0, 0.5, 0). Beyond that the crystal would leave this path. It may fail there, or turn into a less symmetric form that carries more, which wasn't followed.", "r2SCAN": 23.8, "PBEsol": 24.6, "RPBE": 21.2}, {"member": "hcp Hf", "r2SCAN": 5.11, "PBEsol": 4.03, "RPBE": 4.28}, {"member": "hcp Re", "note": "In r²SCAN this structure is unstable, or nearly so, even with no load: its lowest phonon is 0.86i THz at q = (0.667, -0.333, 0.5), and its stiffness's least eigenvalue 165 GPa. So the values are those of a crystal that may distort only as far as its cell and symmetry allow. The real crystal is stable. ", "r2SCAN": 14.0, "PBEsol": 16.4, "RPBE": 14.6}, {"member": "hcp Os", "note": "In r²SCAN the path becomes unstable at about 9.0% strain and 22.2 GPa, which is 71% of its highest stress, by a soft phonon at q = (0.5, 0, 0). Beyond that the crystal would leave this path. It may fail there, or turn into a less symmetric form that carries more, which wasn't followed.", "r2SCAN": 31.4, "PBEsol": 31.5, "RPBE": 28.1}], "agreement": {"margin": 0.2, "all methods": {"on_each_member's_sign": {"agree": 8, "disagree": 0}, "on_each_pair's_order": {"agree": 24, "disagree": 4}}, "PBEsol against r2SCAN": {"on_each_member's_sign": {"agree": 8, "disagree": 0}, "on_each_pair's_order": {"agree": 24, "disagree": 4}, "mean_difference": 0.861, "mean_absolute_difference_as_percent_of_the_mean_size": 14.4, "mean_absolute_difference_in_changes_between_members_as_percent_of_their_mean_size": 23.8}, "RPBE against r2SCAN": {"on_each_member's_sign": {"agree": 8, "disagree": 0}, "on_each_pair's_order": {"agree": 24, "disagree": 4}, "mean_difference": -0.507, "mean_absolute_difference_as_percent_of_the_mean_size": 13.8, "mean_absolute_difference_in_changes_between_members_as_percent_of_their_mean_size": 20.0}}}, {"quantity": "the strain at the peak, in per cent", "methods_and_checks": ["The ideal strength is the first peak of the true stress against the engineering strain, along a path that keeps the cell's periodicity and the symmetry that the load leaves. It is an upper bound for a crystal with no defects, and real ones usually fail far below it. Each functional followed its own path in VASP 6.6.1 (a patched build). On the cases calculated so far, the main method missed its check against published measurements, most of them taken from abstracts or at second hand: a crystal's lowest limit in shear differed from the stress at an indenter's first pop-in by 38% (1.9 GPa) at the median of 22 crystals, and was the higher in 12, and the order was right in 83% of the pairs whose measurements differ by over 30%."], "members": [{"member": "hcp Be", "r2SCAN": 14.9, "PBEsol": 15.3, "RPBE": 15.7}, {"member": "hcp Ti", "note": "In r²SCAN this structure is unstable, or nearly so, even with no load: its lowest phonon is 0.85i THz at q = (0.667, -0.333, 0.5), and its stiffness's least eigenvalue 52 GPa. So the values are those of a crystal that may distort only as far as its cell and symmetry allow. Ti's strength depends on the smearing. In a test of one shear in PBEsol, raising that from 0.2 to 0.35 eV lowered the peak by 8%. Real hcp Ti is stable, but its calculated phonon at H is slightly imaginary. ", "r2SCAN": 10.5, "PBEsol": 8.8, "RPBE": 10.5}, {"member": "hcp Co", "note": "The functionals peak at very different strains, so they may not fail in the same way. r²SCAN wrongly puts hcp Co 33 meV an atom above fcc, and in it the basal planes gain about 4 meV an atom by pairing up, even with no load. Where the load's symmetry allows, its path falls into that form, so an early peak of its own is probably the functional's fault.", "PBEsol": 12.2, "r2SCAN": 4.9, "RPBE": 10.5}, {"member": "hcp Zr", "r2SCAN": 8.8, "PBEsol": 7.0, "RPBE": 7.8}, {"member": "hcp Ru", "note": "In r²SCAN the path becomes unstable at about 11.5% strain and 20.0 GPa, which is 84% of its highest stress, by a soft phonon at q = (0, 0.5, 0). Beyond that the crystal would leave this path. It may fail there, or turn into a less symmetric form that carries more, which wasn't followed.", "r2SCAN": 17.5, "PBEsol": 17.5, "RPBE": 17.5}, {"member": "hcp Hf", "r2SCAN": 11.2, "PBEsol": 9.4, "RPBE": 10.5}, {"member": "hcp Re", "note": "In r²SCAN this structure is unstable, or nearly so, even with no load: its lowest phonon is 0.86i THz at q = (0.667, -0.333, 0.5), and its stiffness's least eigenvalue 165 GPa. So the values are those of a crystal that may distort only as far as its cell and symmetry allow. The real crystal is stable. ", "r2SCAN": 14.0, "PBEsol": 16.6, "RPBE": 17.5}, {"member": "hcp Os", "note": "In r²SCAN the path becomes unstable at about 9.0% strain and 22.2 GPa, which is 71% of its highest stress, by a soft phonon at q = (0.5, 0, 0). Beyond that the crystal would leave this path. It may fail there, or turn into a less symmetric form that carries more, which wasn't followed.", "r2SCAN": 17.5, "PBEsol": 17.5, "RPBE": 17.5}], "agreement": {"margin": 2.0, "all methods": {"on_each_member's_sign": {"agree": 8, "disagree": 0}, "on_each_pair's_order": {"agree": 17, "disagree": 3, "too_close_to_tell": 8}}, "PBEsol against r2SCAN": {"on_each_member's_sign": {"agree": 8, "disagree": 0}, "on_each_pair's_order": {"agree": 19, "disagree": 3, "too_close_to_tell": 6}, "mean_difference": 0.625, "mean_absolute_difference_as_percent_of_the_mean_size": 15.7, "mean_absolute_difference_in_changes_between_members_as_percent_of_their_mean_size": 62.3}, "RPBE against r2SCAN": {"on_each_member's_sign": {"agree": 8, "disagree": 0}, "on_each_pair's_order": {"agree": 17, "disagree": 1, "too_close_to_tell": 10}, "mean_difference": 1.02, "mean_absolute_difference_as_percent_of_the_mean_size": 11.7, "mean_absolute_difference_in_changes_between_members_as_percent_of_their_mean_size": 47.1}}}]}